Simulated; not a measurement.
{"formula": "Mg4B6O12S", "space_group": "I-43m", "property": "Raman spectrum", "method": {"name": "harmonic modes at Γ, from force constants, Born charges and Raman tensors by perturbation theory in r²SCAN, with Placzek's formula for a powder's areas at 532 nm and 300 K, off resonance", "program": "The DFT code, with our own scripts for the modes, their symmetries and their areas", "known_error": "In our tests on 40 insulators, half of 110 measured Raman lines were met within 1.4%, and nine in ten within 7%; the line of largest area was the one that is measured strongest in 8 of 10 crystals (whose spectra we took from memory), and no efficiency was set against a measured one."}, "notes": ["Strongest means of largest area. Widths aren't calculated, and a narrow line may stand taller.", "Only a few kinds of bond are examined in naming a mode's motion, so it may also stretch others.", "Stability away from Γ wasn't calculated.", "The remaining notes are on the crystal's structure and ground state.", "The gap in r²SCAN is typically 20 to 30% too narrow, by our tests."], "caution": "Some of these results are doubtful; see the notes after them.", "structure": {"cell": {"a": 7.682}, "sites": [["Mg", "8c", 0.1803, 0.1803, 0.1803], ["B", "12d", 0.25, 0.5, 0], ["O", "24g", 0.1451, 0.1451, 0.4303], ["S", "2a", 0, 0, 0]], "relaxed_in": "r²SCAN", "starting_structure": "a guess, made by putting other elements into another crystal's structure, and relaxing or resizing it with learned potentials"}, "values": {"lines_allowed_by_symmetry": 18, "strongest_line_cm-1": 375, "strongest_line_percent_of_area": 23, "strongest_line_efficiency_1e-9_per_cm_per_sr": 3.6, "total_efficiency_1e-9_per_cm_per_sr": 15, "lines": [{"frequency_cm-1": 160, "symmetry": "T2", "area_percent_of_strongest": 71, "kinetic_energy_and_motion": "O 67%, Mg 25%"}, {"frequency_cm-1": 212, "symmetry": "T2", "area_percent_of_strongest": 13, "kinetic_energy_and_motion": "S 45%, Mg 28%, O 22%"}, {"frequency_cm-1": 294, "symmetry": "A1", "area_percent_of_strongest": 30, "kinetic_energy_and_motion": "Mg 55%, O 45%"}, {"frequency_cm-1": 306, "symmetry": "E", "area_percent_of_strongest": 2, "kinetic_energy_and_motion": "Mg 94%"}, {"frequency_cm-1": 326, "symmetry": "T2", "area_percent_of_strongest": 12, "kinetic_energy_and_motion": "O 61%, Mg 33%"}, {"frequency_cm-1": 375, "symmetry": "T2", "area_percent_of_strongest": 100, "kinetic_energy_and_motion": "Mg 52%, S 39%"}, {"frequency_cm-1": 407, "symmetry": "E", "area_percent_of_strongest": 1, "kinetic_energy_and_motion": "O 90%"}, {"frequency_cm-1": 421, "symmetry": "A1", "area_percent_of_strongest": 20, "kinetic_energy_and_motion": "O 61%, Mg 39%"}, {"frequency_cm-1": 487, "symmetry": "T2", "area_percent_of_strongest": 22, "kinetic_energy_and_motion": "O 65%, Mg 26%"}, {"frequency_cm-1": 636, "symmetry": "T2", "area_percent_of_strongest": 3, "kinetic_energy_and_motion": "O 73%, B 19%"}, {"frequency_cm-1": 688, "symmetry": "A1", "area_percent_of_strongest": 20, "kinetic_energy_and_motion": "O 94%"}, {"frequency_cm-1": 713, "symmetry": "T2", "area_percent_of_strongest": 6, "kinetic_energy_and_motion": "O 68%, B 28%"}, {"frequency_cm-1": 721, "symmetry": "E", "area_percent_of_strongest": 13, "kinetic_energy_and_motion": "O 93%"}, {"frequency_cm-1": 827, "symmetry": "E", "area_percent_of_strongest": 21, "kinetic_energy_and_motion": "O 54%, B 46%"}, {"frequency_cm-1": 875, "symmetry": "T2", "area_percent_of_strongest": 7, "kinetic_energy_and_motion": "O 52%, B 48%; stretches B–O"}, {"frequency_cm-1": 1019, "symmetry": "T2", "area_percent_of_strongest": 10, "kinetic_energy_and_motion": "B 85%; stretches B–O"}, {"frequency_cm-1": 1062, "symmetry": "T2", "area_percent_of_strongest": 37, "kinetic_energy_and_motion": "B 82%, O 18%; stretches B–O"}, {"frequency_cm-1": 1093, "symmetry": "E", "area_percent_of_strongest": 40, "kinetic_energy_and_motion": "O 56%, B 44%; stretches B–O"}], "optical_modes_by_where_symmetry_allows_them": {"Raman": "3A1 + 5E", "Raman and infrared": "10T2", "neither Raman nor infrared": "2A2 + 7T1"}, "mean_electronic_permittivity": 2.84}, "ground_state": {"method": "r²SCAN", "program": "dft", "energy_above_hull_meV_per_atom": 0, "magnetic_order": "none"}, "notes_on_the_results": {"notes": ["The line at 160 cm⁻¹ is 71% as strong as the strongest, so the calculation's error could make them change places.", "Polar modes are given at their transverse frequencies, with only the Raman area that is scattered within about 15 cm⁻¹ of those. Their longitudinal and oblique waves scatter at other frequencies, up to 1157 cm⁻¹, and are left out of the lines, the total and the shares."]}, "run_times": {"this_property": ["r²SCAN DFPT Γ-point phonons, permittivity and Born charges with their ground state (23 atoms, 4×4×4 k-mesh, further k-points of its own for the field's response): 24 s on 16 vCPUs (AMD EPYC).", "r²SCAN DFPT Raman tensors and χ⁽²⁾ with their ground state (23 atoms, 3×3×3 k-mesh, further k-points of its own for the field's response): 22 s on 16 vCPUs (AMD EPYC).", "Together these used 12 vCPU-minutes."]}}